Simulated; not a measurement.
{"formula": "EuCl2·2H2O", "space_group": "C2/c", "property": "orbital make-up of the electronic states", "method": {"name": "r²SCAN+rVV10, with Löwdin's projections of the states", "program": "our DFT code", "known_error": "In our tests on 61 crystals, our DFT code and VASP agreed within 0.05 eV on a centre and 1 point on a share nine times in ten, but another choice of orbitals often changes a share by 10 to 60% of itself, and typically moves a centre by 0.1 eV, or by 0.3 for an early metal's d and 0.7 for a metal's p."}, "notes": ["Our DFT code projects the states on free atoms' orbitals, made orthogonal by Löwdin's method, and our own script averages over energy, so counts and shares are approximate.", "A shell's centre is the mean energy of the middle 80% of its filled states, over all its element's atoms, and its marks are the means around their 10% and 90% points. Its count includes its share of the bonds, so a formally empty shell has one too.", "Energies are from the valence-band top, and states are counted down to −12 eV. A shell may have gaps between its marks, so its centre is a mean and needn't be a level. Weight in a distant band can pull a mark far out, and the centre too.", "The shares of the highest filled and the lowest empty state are means over any states that are degenerate with them. Those within 0.3 eV can differ, since a flatter band nearby can outweigh that state.", "The d shell of Eu is wide enough to take in part of the neighbours' states, so its weight in the filled states can be too high.", "These states are calculated without spin–orbit coupling, which would split Eu 4f.", "The remaining notes are on the crystal's structure and ground state.", "r²SCAN can make the volume of a compound of divalent Eu 5% too small.", "r²SCAN puts europium's filled 4f states too high, so the real gap may be much wider than r²SCAN's.", "r²SCAN+rVV10 can choose the wrong magnetic order, or give one to a crystal that really has none."], "caution": "Some of these results are doubtful; see the notes after them.", "structure": {"cell": {"a": 11.59, "b": 6.316, "c": 6.597, "beta": 106.19}, "sites": [["Eu", "4e", 0, 0.2428, 0.25], ["O", "8f", 0.109, 0.0829, 0.9732], ["H", "8f", 0.1221, 0.1962, 0.8792], ["H", "8f", 0.1898, 0.0448, 0.0574], ["Cl", "8f", 0.1474, 0.4075, 0.6554]], "relaxed_in": "r²SCAN+rVV10", "starting_structure": "a guess, made by putting other elements into another crystal's structure, and relaxing or resizing it with learned potentials"}, "values": {"filled_shells": {"Eu 5d": {"electrons_per_atom": 0.8, "centre_eV": -6.34, "lower_mark_eV": -9.2, "upper_mark_eV": -4.9}, "Eu 4f": {"electrons_per_atom": 7.0, "centre_eV": -0.05, "lower_mark_eV": -0.1, "upper_mark_eV": 0.0}, "O 2p": {"electrons_per_atom": 4.9, "centre_eV": -8.53, "lower_mark_eV": -11.8, "upper_mark_eV": -6.0}, "H 1s": {"electrons_per_atom": 0.4, "centre_eV": -11.1, "lower_mark_eV": -11.9, "upper_mark_eV": -7.9}, "Cl 3p": {"electrons_per_atom": 5.5, "centre_eV": -5.4, "lower_mark_eV": -6.4, "upper_mark_eV": -4.8}}, "shares_within_0.3_eV_of_the_valence_band_top_percent": {"Eu 4f": 99}, "shares_within_0.3_eV_of_the_conduction_band_bottom_percent": {"H 1s": 16, "Eu 5d": 5, "Cl 3p": 2, "O 2p": 2, "the rest": 75}, "shares_of_the_highest_filled_state_percent": {"Eu 4f": 98, "Cl 3p": 1, "Eu 5d": 1}, "shares_of_the_lowest_empty_state_percent": {"H 1s": 16, "Eu 5d": 4, "O 2p": 1, "the rest": 79}, "other_spins_edge_below_the_valence_band_top_eV": 4.45, "other_spins_edge_above_the_conduction_band_bottom_eV": 0.25, "top_and_bottom_have_opposite_spins": false}, "ground_state": {"method": "r²SCAN+rVV10", "program": "our DFT code", "energy_above_hull_meV_per_atom": 0, "magnetic_order": "ferromagnetic", "kind_of_order_is_decided_in_this_method": false}, "notes_on_the_results": {"notes": ["What a shell has below the lowest energy that is counted, as in the 2s bands of N, O and F, is left out, so its count can be short. That limit may run through a band here, so the marks and centres of O 2p and H 1s may depend on it.", "The rest of the states lies in shells that aren't named, such as most elements' outer s, or in no orbital, as between the atoms. At the conduction-band bottom it is so large that the named shells are a poor description. Most metals' empty p shells aren't projected on, so their neighbours' counts and shares take in part of that weight.", "The remaining notes are on the crystal's structure and ground state.", "The magnetic order is undecided, since the lowest states are too close to rank with confidence.", "The gap depends on the order: in r²SCAN+rVV10 and on the same k-points, another state, with opposed spins and no net moment, has a gap that is 0.11 eV wider."]}, "run_times": {"this_property": ["Our DFT code, r²SCAN+rVV10 single point with density of states (18 atoms, 100 k-points, 900-point k-mesh for the density of states, spin-polarised): 77 s on 16 vCPUs (Intel Xeon)."]}}